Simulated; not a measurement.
{"property": "ideal tensile strength", "host": "FeAl", "host_structure": "B2", "load": "tension along [1 1 0]", "series": ["Ideal strengths of B2 FeAl", "The ideal strength of B2 crystals in tension along [1 1 0]"], "definition": "The crystal is stretched along [1 1 0], which is z, with its atoms and the other five stresses relaxed. The x axis is along [0 0 1]. The ideal strength is the first peak of the true stress against the engineering strain, along a path that keeps the cell's periodicity and the symmetry that the load leaves. It is an upper bound for a crystal with no defects, and real ones usually fail far below it.", "method": "r²SCAN, PBEsol and RPBE each relaxed the crystal and followed its own path, in VASP 6.6.1 (a patched build), in a cell of 2 atoms with 6,750 k-points and Methfessel–Paxton smearing of 0.2 eV. All values are from plane waves to 600 eV and the PAW datasets Fe_sv_GW and Al. Stresses were corrected for the basis's Pulay stress. An optimiser of ours relaxed whatever the load's symmetry leaves free, until what was left should change the stress by about 1% or 0.02 GPa, though a point, even the peak, can be some 6% high where the crystal is about to give way. The highest point was then nudged, within that symmetry, and relaxed again more tightly. A fall of under 2% or 0.12 GPa isn't counted as a peak. The peak is the highest calculated point, so its strain can be off by half a step, and its stress can be about 2% low. The runs had no spin. r²SCAN's path was tested near its highest stress, and further back if it was unstable there. The test took the phonons by finite displacements (Phonopy), at the 16 wavevectors of a supercell of 32 atoms with 216 k-points, and long waves in every direction from the elastic constants under that stress. It misses instabilities at other wavevectors, and any that has healed by that strain. Wavevectors are in the conventional cell's reciprocal vectors. There is no spin–orbit coupling, zero-point motion or temperature.", "known_errors": "On the cases calculated so far, the main method missed its check against published measurements, most of them taken from abstracts or at second hand: the limit in tension should be at least the strength of the best whiskers, nanowires and sheets, and was 2.4 times that at the median of 31 axes. But it was over 10% below in 5, mostly fcc metals along [1 1 0], whose measurements are themselves doubtful. Over all, the order was right in 84% of the pairs whose measurements differ by over 30%. In a sample of cases, a finer k-mesh with less smearing moved most peaks by under 1%, but several metals' by up to 7%. Where a curve pauses, the mesh can also decide whether that pause counts as the first peak, and so change the value severalfold. Single points in a second code, our DFT code, on the same structures gave most peak stresses within 2%, and all over 1 GPa within 6%. A metal's first slope is less certain than its peak. ", "doubts": ["r²SCAN gives the unstrained FeAl moments of up to 0.84 μB, which lower it by 41 meV an atom. It isn't a ferromagnet, so that was taken as the functional's error, and its own atoms were given no moments.", "Some of these results are doubtful; see the notes after them."], "peak_stress_GPa": {"r2SCAN": 41.6, "PBEsol": 38.4, "RPBE": 33.2}, "agreement": "The methods span 8.4 GPa, or 22% of their mean size.", "strain_at_the_peak_percent": {"r2SCAN": 27.5, "PBEsol": 27.5, "RPBE": 27.5}, "how_the_path_ends": {"r2SCAN, PBEsol and RPBE": "The stress passes through a smooth peak."}, "earlier_instability": "In r²SCAN the path becomes unstable at about 7.1% strain and 19.4 GPa, which is 47% of its highest stress, by a soft phonon at q = (0, 0.5, 0.5). Beyond that the crystal would leave this path. It may fail there, or turn into a less symmetric form that carries more, which wasn't followed.", "peak_stress_over_modulus_under_this_load_r2SCAN": 0.133, "unstrained_crystal": {"space_group": "Pm-3m (221)", "conventional_cell_to_which_the_indices_refer": {"r2SCAN": {"a_ang": 2.84}, "PBEsol": {"a_ang": 2.842}, "RPBE": {"a_ang": 2.89}}, "modulus_under_this_load_from_the_elastic_constants_r2SCAN_GPa": 313, "the_same_from_a_parabola_through_the_path's_first_three_points_r2SCAN_GPa": 313, "structure_r2SCAN": {"cell_ang": [[0.0, 2.008, 2.008], [0.0, -2.008, 2.008], [2.84, 0.0, 0.0]], "atoms_ang": ["Fe 0.000 0.000 0.000", "Al 1.420 0.000 2.008"]}}, "path_r2SCAN": {"columns": ["strain_percent", "stress_GPa", "energy_meV_per_atom", "volume_change_percent", "strain_along_x_percent", "strain_along_y_percent", "the_Fe–Al_bond_that_stretches_most_ang"], "rows": ["0.0 | 0.02 | 0.0 | 0.0 | 0.0 | 0.0 | 2.459", "1.0 | 3.1 | 1.1 | 0.5 | -0.5 | 0.0 | 2.472", "2.5 | 7.51 | 6.7 | 1.4 | -1.2 | 0.1 | 2.491", "5.0 | 14.3 | 26.0 | 2.9 | -2.2 | 0.2 | 2.525", "7.5 | 20.3 | 56.3 | 4.5 | -3.1 | 0.3 | 2.56", "10.0 | 25.7 | 96.1 | 6.2 | -3.7 | 0.2 | 2.598", "12.5 | 30.3 | 144.3 | 8.1 | -4.1 | 0.1 | 2.638", "15.0 | 34.1 | 199.4 | 10.0 | -4.4 | 0.1 | 2.678", "17.5 | 37.0 | 260.1 | 11.9 | -4.8 | 0.0 | 2.72", "20.0 | 39.2 | 324.8 | 13.9 | -5.0 | -0.1 | 2.761", "22.5 | 40.6 | 392.4 | 15.9 | -5.3 | -0.1 | 2.803", "25.0 | 41.4 | 461.5 | 18.0 | -5.5 | -0.1 | 2.846", "27.5 | 41.6 | 531.3 | 19.9 | -5.7 | -0.2 | 2.889", "30.0 | 41.3 | 600.9 | 22.1 | -5.9 | -0.2 | 2.932", "32.5 | 40.5 | 669.3 | 23.9 | -6.3 | -0.2 | 2.975"]}, "tests_of_stability_r2SCAN": {"columns": ["strain_percent", "lowest_phonon", "stiffness_of_the_softest_long_wave_GPa"], "rows": ["5.0 | 1.88 THz at q = (0, 0.5, 0.5) | 56.1", "7.5 | 0.81i THz at q = (0, 0.5, 0.5) | 47.5", "10.0 | 2.01i THz at q = (0, 0.5, 0.5) | 39.8", "15.0 | 2.80i THz at q = (0, 0.5, 0.5) | 26.2", "22.5 | 3.54i THz at q = (0, 0.5, 0.5) | 10.6"]}, "path_PBEsol_strain_percent_and_stress_GPa": "0.0 0.01; 1.0 3.0; 2.5 7.28; 5.0 13.8; 7.5 19.5; 10.0 24.3; 12.5 28.3; 15.0 31.6; 17.5 34.2; 20.0 36.1; 22.5 37.4; 25.0 38.1; 27.5 38.4; 30.0 38.2; 32.5 37.6; 35.0 36.8", "path_RPBE_strain_percent_and_stress_GPa": "0.0 0.01; 1.0 2.64; 2.5 6.41; 5.0 12.1; 7.5 17.1; 10.0 21.4; 12.5 24.8; 15.0 27.7; 17.5 29.9; 20.0 31.5; 22.5 32.6; 25.0 33.1; 27.5 33.2; 30.0 32.9; 32.5 32.3", "at_the_highest_stress_r2SCAN": {"space_group": "Cmmm (65)", "stresses_xx_yy_zz_yz_xz_xy_GPa_tension_positive": [-0.01, -0.04, 41.6, 0.0, 0.0, 0.0], "bonds_in_the_cell_with_their_lengths_unstrained_and_here_ang": ["4 Fe–Al: 2.46 to 2.89", "2 Fe–Fe: 2.84 to 3.25", "2 Al–Al: 2.84 to 3.25", "4 Fe–Al: 2.46 to 2.41", "1 Fe–Fe: 2.84 to 2.68", "1 Al–Al: 2.84 to 2.68"], "structure": {"cell_ang": [[0.0, 2.004, 2.56], [0.0, -2.004, 2.56], [2.677, 0.0, 0.0]], "atoms_ang": ["Fe 0.000 0.000 0.000", "Al 1.338 0.000 2.560"]}}, "notes_on_the_results": {"doubts": ["At the highest stress, r²SCAN has a state with moments of up to 2.38 μB that is 326.5 meV an atom lower. On the same structure its stress is about 24.6 GPa, against 41.6 without spin."]}, "run_times": ["r²SCAN relaxation of the crystal, in VASP (2 atoms): 141 s on 16 vCPUs (AMD EPYC).", "r²SCAN relaxations along the path, in VASP (2 atoms): 1,429 s on 16 vCPUs (AMD EPYC).", "r²SCAN single point at the peak, and a trial of moments, in VASP (2 atoms): 416 s on 16 vCPUs (AMD EPYC).", "r²SCAN phonons and stiffness of the unstrained crystal, in VASP (32 atoms): 2,928 s on 32 vCPUs (AMD EPYC).", "r²SCAN phonons and stiffness of the strained crystal, in VASP, 5 runs (32 atoms): 9,026 to 11,355 s each on 32 vCPUs (AMD EPYC, Intel Xeon).", "PBEsol relaxation of the crystal, in VASP (2 atoms): 16 s on 16 vCPUs (Intel Xeon).", "PBEsol relaxations along the path, in VASP (2 atoms): 463 s on 16 vCPUs (AMD EPYC).", "RPBE relaxation of the crystal, in VASP (2 atoms): 35 s on 16 vCPUs (AMD EPYC).", "RPBE relaxations along the path, in VASP (2 atoms): 428 s on 16 vCPUs (Intel Xeon)."]}